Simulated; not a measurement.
{"material": "I4₁/amd YSi₂(103) on Pnnm InS(010)", "family": "metals on semiconductors and insulators", "design": {"substrate": "InS", "film": "YSi2", "fit": 1}, "method": "One abrupt interface between two stoichiometric slabs in vacuum, at 0 K, with the film strained to the substrate. Indices are on the axes of each space group's standard setting. Each crystal was relaxed beforehand in r²SCAN+rVV10 in VASP. The learned potential PET-MAD ranked its faces and endings, and with D3 chose the arrangement, and but for magnetic metals and some other magnets set the film's thinning and inner displacements and each slab's far face, which DFT holds as they are. r²SCAN+rVV10 in our DFT code (PAW, 480 eV, dipole correction) relaxed up to 6 Å on each side of the interface, and the same atoms of each slab alone, for up to three pairs of endings. The values are those of the pair with the highest work of separation less the cost of its two cuts, which is the potential's less what the bare slabs gain in DFT. Band edges are those of the unstrained bulk crystals in HSE06, plus any spin–orbit shift from r²SCAN in VASP, lined up by the atoms' potentials in each slab's middle, and followed to the interface along any field there.", "check_against_measurements": {"summary": "The barriers were compared with published measurements on 249 pairs, whatever face was measured and with a pair's two barriers related by its measured gap, and were 0.45 eV off for electrons and 0.53 for holes (root mean square), with the largest misses on wide gaps. Their differences between two substrates under one metal beat predicting none, though for electrons only narrowly without the gaps of over 5 eV, but those between two metals on one substrate didn't: they were 0.44 eV off against 0.38, though 70% of those measured at 0.2 eV or more had the right sign. The works were compared with those of 62 pairs, mostly from liquid drops on ceramics or glass and then raised by 28% (the median by which the solid metals' calculated surface energies exceed their liquids' measured surface tensions), and were 0.76 J/m² too high on average, most of all on nitrides, SiC and diamond, and their differences were worse than predicting none (1.04 against 0.54 J/m²). The dipole is unchecked. Where two metals' barriers were calculated to differ by 0.65 eV or more, the measured difference was typically a third of that, so a ranking of metals is the calculation's, and may not hold in real contacts. The 25 electron barriers that were calculated at 0.6 eV or less, with 1.5 eV or more for holes, were 0.5 eV too low on average. About a fifth of the library was added after this comparison: most of its magnets, ordered alloys and semimetals, every crystal of over 24 atoms, and those with Pr, Nd or a noble gas. Eleven electron barriers with those metals, seven of them Cr's, were then 0.77 eV off, or 0.43 without Cr on BN, which was 2.2 eV too low. Three more were stopped unfinished.", "properties": {"electron barrier": {"bar": "missed, with an error in a change of substrate of 0.63 eV, against a bar of 0.40 and 1.31 for predicting no change", "least_change_taken_as_resolved": "0.65 eV"}, "hole barrier": {"bar": "missed, with an error in a change of substrate of 0.80 eV, against a bar of 0.40 and 1.71 for predicting no change", "least_change_taken_as_resolved": "0.8 eV"}}, "failed": {"a barrier's change between two metals on one substrate": "an error of 0.44 eV, against a bar of 0.40 and 0.38 for predicting no change", "work of separation": "an error in a change of 1.04 J/m², against a bar of 0.45 and 0.54 for predicting no change"}}, "known_limit": "Against measurements of liquid metals on crystals with a gap, this method's works of separation did worse than predicting no change. They are those of ideal, clean faces, and can be many times the measured ones, above all on diamond, SiC and nitrides.", "warnings": ["Nothing tests how far the two crystals would react in time, or whether this interface could be grown. Other faces, endings or oxygen contents can give very different values."], "caution": "Some of these results are doubtful; see the notes after them.", "substrate": {"formula": "InS", "space_group": "Pnnm", "lattice_lengths_A": [4.488, 10.7, 3.954], "face": "(010)", "cells_in_the_ending": 1, "outer_planes_before_relaxing": "S, In at 0.4 Å, In at 2.9 Å", "on_the_relaxed_bare_face": "each element's outermost atom lies at a depth of 0.0 Å for S and 1.0 Å for In", "hse06_gap_eV": 1.89, "r2scan_rvv10_gap_without_spin_orbit_coupling_eV": 1.48, "spin_orbit_coupling_included": true, "bare_ionisation_energy_eV": 7.09, "bare_electron_affinity_eV": 5.21}, "film": {"formula": "YSi2", "space_group": "I4_1/amd", "lattice_lengths_A": [3.953, 3.953, 14.593], "face": "(103)", "cells_in_the_ending": 1, "outer_planes_before_relaxing": "Si, YSi at 0.8 Å, YSi at 1.6 Å, Si at 2.3 Å", "on_the_relaxed_bare_face": "each element's outermost atom lies at a depth of 0.0 Å for Si and 0.9 Å for Y", "note": "The lattice lengths are the unstrained crystal's, and the bare levels the strained film's.", "bare_work_function_eV": 4.31}, "fit": "2 cells of YSi₂(103) on 4 of InS(010), with [010] along [001], in 71.0 Å² and 128 atoms; the film is strained by +0.0% and −4.5% in the plane and +2.8% along its normal", "values": {"electron_barrier_eV": 0.62, "hole_barrier_eV": 1.27, "work_of_separation_J_per_m2": 1.14, "shortest_distance_across_A": 2.2, "interface_dipole_eV": -1.51}, "standard_errors": {}, "definitions": {"electron_barrier_eV": "The substrate's conduction edge less the Fermi level.", "hole_barrier_eV": "The Fermi level less the substrate's valence edge.", "work_of_separation_J_per_m2": "The energy to part the interface into two relaxed slabs, with the film still strained.", "shortest_distance_across_A": "The shortest distance between an atom of the substrate and one of the film.", "interface_dipole_eV": "How far joining raises the film's levels against the substrate's, from where a common vacuum level puts them."}, "search": ["the learned potential PET-MAD, with D3's dispersion, relaxed 32 placings, and has a work of separation of 1.18 J/m² for this one", "InS ends, before relaxing and in one cell of its face, in S, In at 0.4 Å, In at 2.9 Å", "YSi₂ ends, before relaxing and in one cell of its face, in Si, YSi at 0.8 Å, YSi at 1.6 Å, Si at 2.3 Å"], "other_endings": [], "bonding": "shortest distance across 2.20 Å (Si–S, the film's atom first); contacts within 1.17 times their covalent radii and 0.7 Å of both atoms' shortest: Si–S 2.8 per nm² at 2.20–2.29 Å, Si–In 5.6 per nm² at 2.65–2.77 Å, Y–S 5.6 per nm² at 2.71–3.11 Å, Y–In 1.4 per nm² at 3.38 Å", "structure": {"cell_A": [[3.954, 0.0, 0.0], [0.0, 17.951, 0.0], [0.0, 0.0, 51.84]], "symbols": "S In In S S In In S S In In S S In In S S In In S S In In S S In In S S In In S S In In S S In In S S In In S S In In S S In In S S In In S S In In S S In In S S In In S S In In S S In In S S In In S Si Si Y Y Si Si Si Si Y Y Si Si Si Si Y Y Si Si Si Si Y Y Si Si Si Si Y Y Si Si Si Si Y Y Si Si Si Si Y Y Si Si Si Si Y Y Si Si", "substrate_atoms": 80, "positions_from_the_learned_potential_A": [[1.96, 1.84, 6.62], [3.94, 0.79, 7.6], [0.0, 3.92, 10.03], [1.98, 2.33, 10.36], [0.0, 0.08, 12.46], [1.98, 1.68, 12.82], [1.98, 2.8, 15.37], [0.0, 4.4, 15.73], [1.98, 2.16, 17.81], [0.0, 0.56, 18.17], [0.0, 3.93, 20.72], [1.98, 2.33, 21.08], [0.0, 0.08, 23.16], [1.98, 1.68, 23.52], [1.98, 2.8, 26.07], [0.0, 4.4, 26.43], [1.96, 2.16, 28.59], [3.93, 0.52, 28.93], [0.08, 4.74, 31.74], [1.9, 2.45, 32.54], [1.96, 6.33, 6.62], [3.94, 5.27, 7.6], [0.0, 8.41, 10.03], [1.98, 6.82, 10.36], [0.0, 4.57, 12.46], [1.98, 6.17, 12.82], [1.98, 7.29, 15.37], [0.0, 8.89, 15.73], [1.98, 6.65, 17.81], [0.0, 5.05, 18.17], [0.0, 8.42, 20.72], [1.98, 6.82, 21.08], [0.0, 4.57, 23.16], [1.98, 6.17, 23.52], [1.98, 7.29, 26.07], [0.0, 8.89, 26.43], [1.98, 6.64, 28.53], [3.95, 5.03, 28.88], [3.91, 8.54, 31.45], [1.93, 7.0, 32.13], [1.96, 10.81, 6.62], [3.94, 9.76, 7.6], [0.0, 12.9, 10.03], [1.98, 11.3, 10.36], [0.0, 9.06, 12.46], [1.98, 10.66, 12.82], [1.98, 11.78, 15.37], [0.0, 13.38, 15.73], [1.98, 11.13, 17.81], [0.0, 9.54, 18.17], [0.0, 12.9, 20.72], [1.98, 11.3, 21.08], [0.0, 9.06, 23.16], [1.98, 10.66, 23.52], [1.98, 11.78, 26.07], [0.0, 13.38, 26.43], [1.97, 11.12, 28.51], [3.94, 9.54, 28.84], [3.82, 13.02, 31.21], [1.85, 11.62, 31.88], [1.96, 15.3, 6.62], [3.94, 14.25, 7.6], [0.0, 17.39, 10.03], [1.98, 15.79, 10.36], [0.0, 13.55, 12.46], [1.98, 15.15, 12.82], [1.98, 16.27, 15.37], [0.0, 17.87, 15.73], [1.98, 15.62, 17.81], [0.0, 14.02, 18.17], [0.0, 17.39, 20.72], [1.98, 15.79, 21.08], [0.0, 13.55, 23.16], [1.98, 15.15, 23.52], [1.98, 16.27, 26.07], [0.0, 17.87, 26.43], [2.0, 15.72, 28.53], [0.04, 14.13, 28.77], [3.85, 17.36, 31.65], [2.3, 15.13, 31.91], [1.9, 8.71, 45.22], [1.9, 12.59, 44.71], [3.88, 6.69, 44.38], [3.87, 10.46, 43.72], [3.88, 13.48, 43.8], [1.9, 8.35, 42.97], [1.9, 6.16, 42.15], [1.9, 10.02, 41.38], [1.9, 13.01, 41.4], [3.88, 7.9, 40.57], [3.88, 10.9, 40.61], [1.9, 5.79, 39.88], [3.88, 12.61, 39.07], [1.9, 7.5, 38.34], [1.89, 10.49, 38.32], [3.88, 5.32, 37.63], [3.88, 8.29, 37.46], [3.87, 12.31, 36.73], [3.88, 10.06, 36.0], [1.9, 4.96, 35.35], [1.89, 7.94, 34.99], [1.9, 11.77, 34.54], [3.88, 5.74, 34.29], [3.87, 9.83, 33.75], [3.87, 17.69, 45.22], [3.88, 3.62, 44.71], [1.9, 15.67, 44.38], [1.9, 1.49, 43.72], [1.9, 4.51, 43.8], [3.87, 17.33, 42.97], [3.88, 15.14, 42.15], [3.88, 1.04, 41.38], [3.88, 4.04, 41.4], [1.9, 16.88, 40.57], [1.9, 1.92, 40.61], [3.88, 14.77, 39.88], [1.9, 3.63, 39.07], [3.89, 16.51, 38.32], [3.88, 1.52, 38.31], [1.89, 14.37, 37.59], [1.91, 17.4, 37.46], [1.91, 3.15, 36.76], [1.92, 1.03, 35.75], [3.94, 14.02, 35.0], [3.91, 16.94, 35.27], [3.89, 2.77, 34.46], [1.96, 15.07, 34.08], [1.9, 0.35, 33.35]], "relaxed_positions_A": [[1.96, 1.84, 6.62], [3.94, 0.79, 7.6], [0.0, 3.92, 10.03], [1.98, 2.33, 10.36], [0.0, 0.08, 12.46], [1.98, 1.68, 12.82], [1.98, 2.8, 15.37], [0.0, 4.4, 15.73], [1.98, 2.16, 17.81], [0.0, 0.56, 18.17], [0.0, 3.93, 20.72], [1.98, 2.33, 21.08], [0.0, 0.08, 23.16], [1.98, 1.68, 23.52], [1.98, 2.8, 26.07], [0.0, 4.4, 26.43], [1.96, 2.17, 28.56], [3.93, 0.52, 28.93], [0.08, 4.8, 31.76], [1.88, 2.46, 32.52], [1.96, 6.33, 6.62], [3.94, 5.27, 7.6], [0.0, 8.41, 10.03], [1.98, 6.82, 10.36], [0.0, 4.57, 12.46], [1.98, 6.17, 12.82], [1.98, 7.29, 15.37], [0.0, 8.89, 15.73], [1.98, 6.65, 17.81], [0.0, 5.05, 18.17], [0.0, 8.42, 20.72], [1.98, 6.82, 21.08], [0.0, 4.57, 23.16], [1.98, 6.17, 23.52], [1.98, 7.29, 26.07], [0.0, 8.89, 26.43], [1.98, 6.64, 28.53], [3.96, 5.01, 28.88], [3.9, 8.54, 31.48], [1.91, 6.99, 32.17], [1.96, 10.81, 6.62], [3.94, 9.76, 7.6], [0.0, 12.9, 10.03], [1.98, 11.3, 10.36], [0.0, 9.06, 12.46], [1.98, 10.66, 12.82], [1.98, 11.78, 15.37], [0.0, 13.38, 15.73], [1.98, 11.13, 17.81], [0.0, 9.54, 18.17], [0.0, 12.9, 20.72], [1.98, 11.3, 21.08], [0.0, 9.06, 23.16], [1.98, 10.66, 23.52], [1.98, 11.78, 26.07], [0.0, 13.38, 26.43], [1.97, 11.1, 28.5], [3.94, 9.52, 28.85], [3.79, 12.92, 31.17], [1.82, 11.58, 31.91], [1.96, 15.3, 6.62], [3.94, 14.25, 7.6], [0.0, 17.39, 10.03], [1.98, 15.79, 10.36], [0.0, 13.55, 12.46], [1.98, 15.15, 12.82], [1.98, 16.27, 15.37], [0.0, 17.87, 15.73], [1.98, 15.62, 17.81], [0.0, 14.02, 18.17], [0.0, 17.39, 20.72], [1.98, 15.79, 21.08], [0.0, 13.55, 23.16], [1.98, 15.15, 23.52], [1.98, 16.27, 26.07], [0.0, 17.87, 26.43], [2.02, 15.71, 28.52], [0.08, 14.11, 28.77], [3.8, 17.41, 31.62], [2.49, 15.1, 31.87], [1.88, 8.74, 45.28], [1.88, 12.62, 44.76], [3.85, 6.72, 44.43], [3.85, 10.49, 43.78], [3.86, 13.51, 43.86], [1.88, 8.38, 43.02], [1.88, 6.19, 42.21], [1.88, 10.04, 41.44], [1.88, 13.04, 41.46], [3.86, 7.93, 40.63], [3.86, 10.92, 40.66], [1.88, 5.82, 39.94], [3.86, 12.64, 39.13], [1.88, 7.51, 38.37], [1.87, 10.5, 38.39], [3.86, 5.32, 37.7], [3.86, 8.33, 37.49], [3.85, 12.39, 36.76], [3.88, 10.12, 36.06], [1.9, 4.9, 35.39], [1.89, 7.92, 35.13], [1.91, 11.79, 34.61], [3.87, 5.74, 34.36], [3.86, 9.78, 33.82], [3.85, 17.72, 45.28], [3.86, 3.64, 44.76], [1.88, 15.7, 44.43], [1.88, 1.52, 43.78], [1.88, 4.53, 43.86], [3.85, 17.35, 43.02], [3.86, 15.16, 42.21], [3.86, 1.07, 41.44], [3.86, 4.07, 41.46], [1.88, 16.91, 40.63], [1.88, 1.95, 40.66], [3.86, 14.79, 39.94], [1.88, 3.66, 39.13], [3.87, 16.53, 38.33], [3.87, 1.53, 38.36], [1.86, 14.4, 37.67], [1.89, 17.42, 37.42], [1.89, 3.09, 36.82], [1.93, 1.03, 35.67], [3.99, 14.05, 34.99], [3.91, 16.96, 35.27], [3.88, 2.77, 34.46], [2.01, 15.06, 34.02], [1.85, 0.3, 33.26]], "largest_force_eV_per_A": 0.048}, "notes_on_the_results": {"warnings": ["Alone, the slab of InS has rearranged, moving an atom of In by 1.4 Å. Its bare levels are that slab's, and the work is measured against it."]}, "run_times": ["structure search with the learned potential PET-MAD and D3 (128 atoms): 212 s on 16 vCPUs (AMD EPYC).", "r²SCAN+rVV10 potentials and edges of a bulk crystal in our DFT code (8 atoms): 10 s on 16 vCPUs (Intel Xeon).", "HSE06 band edges of a bulk crystal in our DFT code (8 atoms): 8 s on 16 vCPUs (AMD EPYC).", "r²SCAN+rVV10 relaxation of a slab in our DFT code, 3 runs (48 to 128 atoms): 160 to 408 s each on 16 vCPUs (AMD EPYC, Intel Xeon).", "r²SCAN+rVV10 single point of a slab in our DFT code, 3 runs (48 to 128 atoms): 54 to 388 s each on 16 vCPUs (Intel Xeon)."]}